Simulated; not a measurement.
{"material": "Pm-3m Sr₃SnO(100) on Fm-3m MgS(100)", "family": "metals on semiconductors and insulators", "design": {"substrate": "MgS", "film": "Sr3SnO", "fit": 1}, "method": "One abrupt interface between two stoichiometric slabs in vacuum, at 0 K, with the film strained to the substrate. Indices are on the axes of each space group's standard setting. Each crystal was relaxed beforehand in r²SCAN+rVV10 in VASP. The learned potential PET-MAD ranked its faces and endings, and with D3 chose the arrangement, and but for magnetic metals and some other magnets set the film's thinning and inner displacements and each slab's far face, which DFT holds as they are. r²SCAN+rVV10 in our DFT code (PAW, 480 eV, dipole correction) relaxed up to 6 Å on each side of the interface, and the same atoms of each slab alone, for up to three pairs of endings. The values are those of the pair with the highest work of separation less the cost of its two cuts, which is the potential's less what the bare slabs gain in DFT. Band edges are those of the unstrained bulk crystals in HSE06, plus any spin–orbit shift from r²SCAN in VASP, lined up by the atoms' potentials in each slab's middle, and followed to the interface along any field there.", "check_against_measurements": {"summary": "The barriers were compared with published measurements on 249 pairs, whatever face was measured and with a pair's two barriers related by its measured gap, and were 0.45 eV off for electrons and 0.53 for holes (root mean square), with the largest misses on wide gaps. Their differences between two substrates under one metal beat predicting none, though for electrons only narrowly without the gaps of over 5 eV, but those between two metals on one substrate didn't: they were 0.44 eV off against 0.38, though 70% of those measured at 0.2 eV or more had the right sign. The works were compared with those of 62 pairs, mostly from liquid drops on ceramics or glass and then raised by 28% (the median by which the solid metals' calculated surface energies exceed their liquids' measured surface tensions), and were 0.76 J/m² too high on average, most of all on nitrides, SiC and diamond, and their differences were worse than predicting none (1.04 against 0.54 J/m²). The dipole is unchecked. Where two metals' barriers were calculated to differ by 0.65 eV or more, the measured difference was typically a third of that, so a ranking of metals is the calculation's, and may not hold in real contacts. The 25 electron barriers that were calculated at 0.6 eV or less, with 1.5 eV or more for holes, were 0.5 eV too low on average. About a fifth of the library was added after this comparison: most of its magnets, ordered alloys and semimetals, every crystal of over 24 atoms, and those with Pr, Nd or a noble gas. Eleven electron barriers with those metals, seven of them Cr's, were then 0.77 eV off, or 0.43 without Cr on BN, which was 2.2 eV too low. Three more were stopped unfinished.", "properties": {"electron barrier": {"bar": "missed, with an error in a change of substrate of 0.63 eV, against a bar of 0.40 and 1.31 for predicting no change", "least_change_taken_as_resolved": "0.65 eV"}, "hole barrier": {"bar": "missed, with an error in a change of substrate of 0.80 eV, against a bar of 0.40 and 1.71 for predicting no change", "least_change_taken_as_resolved": "0.8 eV"}}, "failed": {"a barrier's change between two metals on one substrate": "an error of 0.44 eV, against a bar of 0.40 and 0.38 for predicting no change", "work of separation": "an error in a change of 1.04 J/m², against a bar of 0.45 and 0.54 for predicting no change"}}, "known_limit": "Against measurements of liquid metals on crystals with a gap, this method's works of separation did worse than predicting no change. They are those of ideal, clean faces, and can be many times the measured ones, above all on diamond, SiC and nitrides. Our DFT code often warns that a k-mesh, which is shifted off Γ, lacks the crystal's symmetry. For 107 bulk crystals with that warning, the HSE06 gaps were within 0.1 eV of VASP's. Its effect on the slabs is untested.", "warnings": ["Nothing tests how far the two crystals would react in time, or whether this interface could be grown. Other faces, endings or oxygen contents can give very different values."], "caution": "Some of these results are doubtful; see the notes after them.", "substrate": {"formula": "MgS", "space_group": "Fm-3m", "lattice_lengths_A": [5.18, 5.18, 5.18], "face": "(100)", "cells_in_the_ending": 1, "outer_planes_before_relaxing": "MgS, MgS at 2.6 Å", "on_the_relaxed_bare_face": "each element's outermost atom lies at a depth of 0.0 Å for S and 0.2 Å for Mg", "hse06_gap_eV": 3.83, "r2scan_rvv10_gap_without_spin_orbit_coupling_eV": 3.46, "spin_orbit_coupling_included": false, "bare_ionisation_energy_eV": 5.99, "bare_electron_affinity_eV": 2.16}, "film": {"formula": "Sr3SnO", "space_group": "Pm-3m", "lattice_lengths_A": [5.131, 5.131, 5.131], "face": "(100)", "cells_in_the_ending": 1, "outer_planes_before_relaxing": "Sr₂O, SrSn at 2.6 Å", "on_the_relaxed_bare_face": "each element's outermost atom lies at a depth of 0.0 Å for Sr, 0.2 Å for O and 2.5 Å for Sn", "note": "The lattice lengths are the unstrained crystal's, and the bare levels the strained film's.", "bare_work_function_eV": 2.94}, "fit": "1 cell of Sr₃SnO(100) on 2 of MgS(100), with [001] along [001], in 26.8 Å² and 43 atoms; the film is strained by +1.0% and +1.0% in the plane and −0.4% along its normal", "values": {"electron_barrier_eV": 0.85, "hole_barrier_eV": 2.98, "work_of_separation_J_per_m2": 1.02, "shortest_distance_across_A": 2.17, "interface_dipole_eV": -0.07}, "standard_errors": {}, "definitions": {"electron_barrier_eV": "The substrate's conduction edge less the Fermi level.", "hole_barrier_eV": "The Fermi level less the substrate's valence edge.", "work_of_separation_J_per_m2": "The energy to part the interface into two relaxed slabs, with the film still strained.", "shortest_distance_across_A": "The shortest distance between an atom of the substrate and one of the film.", "interface_dipole_eV": "How far joining raises the film's levels against the substrate's, from where a common vacuum level puts them."}, "search": ["the learned potential PET-MAD, with D3's dispersion, relaxed 32 placings of 2 pairs of endings, and has a work of separation of 1.21 J/m² for this one", "MgS ends, before relaxing and in one cell of its face, in MgS, MgS at 2.6 Å", "Sr₃SnO ends, before relaxing and in one cell of its face, in Sr₂O, SrSn at 2.6 Å"], "other_endings": ["in the same DFT with Sr₃SnO ending in SrSn, Sr₂O at 2.6 Å, which ranks 0.53 J/m² behind: electron barrier 0.80 eV, hole barrier 3.04 eV, dipole +0.31 eV and work of separation 0.47 J/m², with a bare work function of 3.27 eV for Sr₃SnO and Sr–S nearest across (its joined cell's furthest atom, of Sn, moved 0.33 Å)"], "bonding": "shortest distance across 2.17 Å (O–Mg, the film's atom first); contacts within 1.17 times their covalent radii and 0.7 Å of both atoms' shortest: O–Mg 3.7 per nm² at 2.17 Å, Sr–S 7.5 per nm² at 2.82 Å", "structure": {"cell_A": [[3.663, 3.663, 0.0], [-3.663, 3.663, 0.0], [0.0, 0.0, 44.8]], "symbols": "Mg S Mg S Mg S Mg S Mg S Mg S Mg S Mg S Mg S Mg S Mg S Mg S Mg S Mg S Sr Sn Sr Sr O Sr Sn Sr Sr O Sr Sn Sr Sr O", "substrate_atoms": 28, "positions_from_the_learned_potential_A": [[3.66, 3.66, 6.93], [-1.83, 5.49, 6.75], [-1.83, 5.49, 9.36], [-0.0, 3.66, 9.44], [0.0, 0.0, 12.01], [1.83, 1.83, 12.01], [1.83, 1.83, 14.6], [-0.0, 3.66, 14.6], [0.0, 0.0, 17.19], [1.83, 1.83, 17.19], [1.83, 1.83, 19.73], [-0.0, 0.0, 19.76], [0.0, 0.01, 22.18], [1.83, 1.84, 22.42], [-0.0, 3.66, 6.93], [1.83, 5.49, 6.75], [1.83, 5.49, 9.36], [-0.0, 7.32, 9.44], [0.0, 3.66, 12.01], [-1.83, 1.83, 12.01], [1.83, 5.49, 14.6], [3.66, 3.66, 14.6], [0.0, 3.66, 17.19], [1.83, 5.49, 17.19], [-1.83, 1.83, 19.73], [-0.0, 3.66, 19.88], [-0.0, 3.67, 22.75], [-1.83, 1.84, 22.42], [-0.01, 3.68, 38.05], [-0.01, 0.01, 37.69], [1.82, 1.85, 35.34], [-1.84, 1.84, 35.35], [-0.01, 3.68, 35.38], [-0.01, 3.68, 32.77], [-0.01, 0.01, 32.77], [1.82, 1.84, 30.22], [-1.84, 1.84, 30.22], [-0.01, 3.68, 30.22], [-0.01, 3.67, 27.7], [-0.0, 0.01, 27.57], [1.82, 1.84, 25.22], [-1.84, 1.84, 25.22], [-0.0, 3.67, 24.98]], "relaxed_positions_A": [[3.66, 3.66, 6.93], [-1.83, 5.49, 6.75], [-1.83, 5.49, 9.36], [-0.0, 3.66, 9.44], [0.0, 0.0, 12.01], [1.83, 1.83, 12.01], [1.83, 1.83, 14.6], [0.0, 3.66, 14.6], [0.0, 0.0, 17.19], [1.83, 1.83, 17.19], [1.83, 1.83, 19.77], [-0.0, 0.0, 19.76], [-0.0, 0.0, 22.24], [1.83, 1.84, 22.39], [-0.0, 3.66, 6.93], [1.83, 5.49, 6.75], [1.83, 5.49, 9.36], [-0.0, 7.32, 9.44], [0.0, 3.66, 12.01], [-1.83, 1.83, 12.01], [1.83, 5.49, 14.6], [3.66, 3.66, 14.6], [0.0, 3.66, 17.19], [1.83, 5.49, 17.19], [-1.83, 1.83, 19.77], [-0.0, 3.67, 19.82], [-0.0, 3.67, 22.77], [-1.83, 1.84, 22.39], [-0.0, 3.67, 38.09], [-0.0, 0.0, 37.73], [1.83, 1.84, 35.38], [-1.83, 1.84, 35.38], [-0.0, 3.67, 35.42], [-0.0, 3.67, 32.81], [-0.0, 0.01, 32.81], [1.83, 1.84, 30.25], [-1.83, 1.84, 30.25], [-0.0, 3.67, 30.25], [-0.0, 3.67, 27.74], [-0.0, 0.01, 27.69], [1.83, 1.84, 25.2], [-1.83, 1.84, 25.2], [-0.0, 3.67, 24.95]], "largest_force_eV_per_A": 0.068}, "notes_on_the_results": {"warnings": ["Sr₃SnO has few states at its Fermi level, which its faces, strain or doping can therefore move, and it's calculated without spin–orbit coupling."]}, "run_times": ["structure search with the learned potential PET-MAD and D3 (43 atoms): 66 s on 16 vCPUs (AMD EPYC).", "r²SCAN+rVV10 potentials and edges of a bulk crystal in our DFT code (2 atoms): 3 s on 16 vCPUs (AMD EPYC).", "HSE06 band edges of a bulk crystal in our DFT code (2 atoms): 4 s on 16 vCPUs (AMD EPYC).", "r²SCAN+rVV10 relaxation of a slab in our DFT code, 2 runs (28 to 43 atoms): 18 to 115 s each on 16 vCPUs (AMD EPYC).", "r²SCAN+rVV10 single point of a slab in our DFT code, 2 runs (28 to 43 atoms): 28 to 362 s each on 16 vCPUs (AMD EPYC).", "r²SCAN+rVV10 relaxation of a slab in our DFT code, 3 runs (15 to 43 atoms): 61 to 342 s each on 16 vCPUs (AMD EPYC, Intel Xeon).", "r²SCAN+rVV10 single point of a slab in our DFT code, 3 runs (15 to 43 atoms): 73 to 531 s each on 16 vCPUs (AMD EPYC)."]}